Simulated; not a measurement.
{"formula": "HoB12H12", "space_group": "C2/c", "property": "magnetic ground state among collinear orders", "method": {"name": "r²SCAN", "program": "our DFT code", "known_error": "On insulators without a U in our tests, it told rightly whether a magnet has a net moment or is an antiferromagnet in 124 of 135, missed measured ordered moments by 0.4 μB on average, and gave an order to 9 of 22 that really have none. Its competing phases and elements may have used any of our builds. Put on one zero, their energies agreed within 0.13 meV per atom in nine of ten, but about one magnetic run in fifty ended in another state."}, "notes": ["The moments are spins alone, and a site's is that within a sphere whose radius is about 0.4 of its atom's shortest bond.", "Ho is calculated as trivalent, with its 4f electrons held in the core, so their moment and levels are left out. Its PAW file is pslibrary's, regenerated with an added f projector that was set by agreement with VASP."], "caution": "Some of these results are doubtful; see the notes after them.", "values": {"magnetic_order_without_4f_moments": "antiferromagnetic", "kind_of_order_is_decided_in_this_method": true, "net_moment_without_4f_moments_μB_per_formula_unit": 0.0, "site_moments_without_4f_moments_μB": {"Ho": [0.19, -0.19]}, "list_of_orders": [{"order": "the ground state's order (spins opposed in none of the Ho–Ho pairs at 6.63 Å, none at 6.98 Å and all at 7.13 Å)", "energy_meV_per_magnetic_atom": -8.0}, {"order": "spins opposed in none of the Ho–Ho pairs at 6.63 Å, all at 6.98 Å and all at 7.13 Å", "energy_meV_per_magnetic_atom": -6.9}, {"order": "spins opposed in all of the Ho–Ho pairs at 6.63 Å, half at 6.98 Å and half at 7.13 Å", "energy_meV_per_magnetic_atom": -6.8}, {"order": "spins opposed in all of the Ho–Ho pairs at 6.63 Å, half at 6.98 Å and all at 7.13 Å", "energy_meV_per_magnetic_atom": -6.4}, {"order": "parallel spins", "energy_meV_per_magnetic_atom": 0}]}, "structure": {"cell": {"a": 6.629, "b": 12.288, "c": 12.498, "beta": 91.55}, "sites": [["Ho", "4e", 0, 0.1937, 0.25], ["B", "8f", 0.0423, 0.1382, 0.8858], ["B", "8f", 0.0877, 0.0223, 0.8046], ["B", "8f", 0.0893, 0.2549, 0.8046], ["B", "8f", 0.1598, 0.2099, 0.6761], ["B", "8f", 0.1632, 0.0659, 0.6747], ["B", "8f", 0.2397, 0.1382, 0.7929], ["H", "8f", 0.0752, 0.1388, -0.0203], ["H", "8f", 0.0891, 0.3594, 0.1722], ["H", "8f", 0.1629, 0.3363, 0.8427], ["H", "8f", 0.1547, 0.0588, 0.3475], ["H", "8f", 0.2207, 0.4836, 0.3771], ["H", "8f", 0.2213, 0.2412, 0.3796]], "relaxed_in": "r²SCAN", "starting_structure": "a guess, made by putting other elements into another crystal's structure, and relaxing or resizing it with learned potentials"}, "ground_state": {"method": "r²SCAN", "program": "our DFT code", "energy_above_hull_meV_per_atom": 0}, "notes_on_the_results": {"notes": ["By their coarse meshes of k-points, the list's energies can be several meV off.", "Its only moments lie outside the 4f shells of Ho. The real crystal's order would be set by the 4f moments, which are left out.", "The crystal's relaxation moved far from the starting structure.", "Spins are parallel out to 6.98 Å, and opposed in all of the Ho–Ho pairs at 7.13 Å and in all at 7.28 Å. The spins form alternating (001) layers, 6.2 Å apart. With its spins parallel, the net moment is 1.00 μB per formula unit, which counts the spin outside the spheres too.", "This is the lowest state found from 15 collinear starts. The list's distances and energies, per Ho, are from rougher runs with fewer k-points, on the structure relaxed from parallel spins. With the two compared states relaxed and with the full k-points, this state lies 8.8 meV per Ho below parallel spins. The list leaves out further states, from −6.0 up.", "Where a spin is spread over several atoms, as here, the gap in r²SCAN was typically about half of HSE06's in our tests."]}}